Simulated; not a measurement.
{"material": "P6₃/mmc Hf(0001) on P6₃/mmc Na₃Sb(0001)", "family": "metals on semiconductors and insulators", "design": {"substrate": "Na3Sb", "film": "Hf", "fit": 1}, "method": "One abrupt interface between two stoichiometric slabs in vacuum, at 0 K, with the film strained to the substrate. Indices are on the axes of each space group's standard setting. Each crystal was relaxed beforehand in r²SCAN+rVV10 in VASP. The learned potential PET-MAD ranked its faces and endings, and with D3 chose the arrangement, and but for magnetic metals and some other magnets set the film's thinning and inner displacements and each slab's far face, which DFT holds as they are. r²SCAN+rVV10 in our DFT code (PAW, 480 eV, dipole correction) relaxed up to 6 Å on each side of the interface, and the same atoms of each slab alone, for up to three pairs of endings. The values are those of the pair with the highest work of separation less the cost of its two cuts, which is the potential's less what the bare slabs gain in DFT. Band edges are those of the unstrained bulk crystals in HSE06, plus any spin–orbit shift from r²SCAN in VASP, lined up by the atoms' potentials in each slab's middle, and followed to the interface along any field there.", "check_against_measurements": {"summary": "The barriers were compared with published measurements on 249 pairs, whatever face was measured and with a pair's two barriers related by its measured gap, and were 0.45 eV off for electrons and 0.53 for holes (root mean square), with the largest misses on wide gaps. Their differences between two substrates under one metal beat predicting none, though for electrons only narrowly without the gaps of over 5 eV, but those between two metals on one substrate didn't: they were 0.44 eV off against 0.38, though 70% of those measured at 0.2 eV or more had the right sign. The works were compared with those of 62 pairs, mostly from liquid drops on ceramics or glass and then raised by 28% (the median by which the solid metals' calculated surface energies exceed their liquids' measured surface tensions), and were 0.76 J/m² too high on average, most of all on nitrides, SiC and diamond, and their differences were worse than predicting none (1.04 against 0.54 J/m²). The dipole is unchecked. Where two metals' barriers were calculated to differ by 0.65 eV or more, the measured difference was typically a third of that, so a ranking of metals is the calculation's, and may not hold in real contacts. The 25 electron barriers that were calculated at 0.6 eV or less, with 1.5 eV or more for holes, were 0.5 eV too low on average. About a fifth of the library was added after this comparison: most of its magnets, ordered alloys and semimetals, every crystal of over 24 atoms, and those with Pr, Nd or a noble gas. Eleven electron barriers with those metals, seven of them Cr's, were then 0.77 eV off, or 0.43 without Cr on BN, which was 2.2 eV too low. Three more were stopped unfinished.", "properties": {"electron barrier": {"bar": "missed, with an error in a change of substrate of 0.63 eV, against a bar of 0.40 and 1.31 for predicting no change", "least_change_taken_as_resolved": "0.65 eV"}, "hole barrier": {"bar": "missed, with an error in a change of substrate of 0.80 eV, against a bar of 0.40 and 1.71 for predicting no change", "least_change_taken_as_resolved": "0.8 eV"}}, "failed": {"a barrier's change between two metals on one substrate": "an error of 0.44 eV, against a bar of 0.40 and 0.38 for predicting no change", "work of separation": "an error in a change of 1.04 J/m², against a bar of 0.45 and 0.54 for predicting no change"}}, "known_limit": "Against measurements of liquid metals on crystals with a gap, this method's works of separation did worse than predicting no change. They are those of ideal, clean faces, and can be many times the measured ones, above all on diamond, SiC and nitrides.", "warnings": ["Nothing tests how far the two crystals would react in time, or whether this interface could be grown. Other faces, endings or oxygen contents can give very different values."], "caution": "Some of these results are doubtful; see the notes after them.", "substrate": {"formula": "Na3Sb", "space_group": "P6_3/mmc", "lattice_lengths_A": [5.298, 5.298, 9.427], "face": "(0001)", "cells_in_the_ending": 1, "outer_planes_before_relaxing": "Na, NaSb at 1.6 Å", "on_the_relaxed_bare_face": "each element's outermost atom lies at a depth of 0.0 Å for Na and 1.4 Å for Sb", "hse06_gap_eV": 0.89, "r2scan_rvv10_gap_without_spin_orbit_coupling_eV": 0.99, "spin_orbit_coupling_included": true, "bare_ionisation_energy_eV": 3.03, "bare_electron_affinity_eV": 2.14}, "film": {"formula": "Hf", "space_group": "P6_3/mmc", "lattice_lengths_A": [3.183, 3.183, 5.022], "face": "(0001)", "cells_in_the_ending": 1, "outer_planes_before_relaxing": "Hf, Hf at 2.5 Å", "note": "The lattice lengths are the unstrained crystal's, and the bare levels the strained film's.", "bare_work_function_eV": 4.76}, "fit": "3 cells of Hf(0001) on 1 of Na₃Sb(0001), with [01-10] along [11-20], in 24.3 Å² and 35 atoms; the film is strained by −3.9% and −3.9% in the plane and +1.5% along its normal", "values": {"electron_barrier_eV": -0.08, "hole_barrier_eV": 0.96, "work_of_separation_J_per_m2": 1.07, "shortest_distance_across_A": 2.93, "interface_dipole_eV": 2.69}, "standard_errors": {"electron_barrier_eV": 0.2, "hole_barrier_eV": 0.2, "interface_dipole_eV": 0.2}, "definitions": {"electron_barrier_eV": "The substrate's conduction edge less the Fermi level.", "hole_barrier_eV": "The Fermi level less the substrate's valence edge.", "work_of_separation_J_per_m2": "The energy to part the interface into two relaxed slabs, with the film still strained.", "shortest_distance_across_A": "The shortest distance between an atom of the substrate and one of the film.", "interface_dipole_eV": "How far joining raises the film's levels against the substrate's, from where a common vacuum level puts them.", "standard_errors": "Rough allowances for tied endings, a field in a slab, charge in r²SCAN's bands or a semimetal's gap on the k-mesh. They aren't statistical, and leave out the method's own error."}, "search": ["the learned potential PET-MAD, with D3's dispersion, relaxed 32 placings, and has a work of separation of 1.17 J/m² for this one", "Na₃Sb ends, before relaxing and in one cell of its face, in Na, NaSb at 1.6 Å", "Hf ends, before relaxing and in one cell of its face, in Hf, Hf at 2.5 Å"], "other_endings": [], "bonding": "shortest distance across 2.93 Å (Hf–Na, the film's atom first); contacts within 1.17 times their covalent radii and 0.7 Å of both atoms' shortest: Hf–Na 8.2 per nm² at 2.93–3.39 Å, Hf–Sb 4.1 per nm² at 3.11 Å", "structure": {"cell_A": [[5.298, 0.0, 0.0], [-2.649, 4.588, 0.0], [0.0, 0.0, 48.0]], "symbols": "Na Na Sb Na Na Na Sb Na Na Na Sb Na Na Na Sb Na Na Na Sb Na Hf Hf Hf Hf Hf Hf Hf Hf Hf Hf Hf Hf Hf Hf Hf", "substrate_atoms": 20, "positions_from_the_learned_potential_A": [[0.01, 3.06, 6.83], [0.0, 0.0, 8.39], [2.65, 1.53, 8.23], [0.0, 3.06, 9.9], [2.65, 1.53, 11.42], [0.0, 0.0, 12.99], [-0.0, 3.06, 12.99], [2.65, 1.53, 14.55], [-0.0, 3.06, 16.13], [0.0, 0.0, 17.7], [2.65, 1.53, 17.7], [-0.0, 3.06, 19.27], [2.65, 1.53, 20.85], [0.0, 0.0, 22.41], [-0.0, 3.06, 22.41], [2.65, 1.52, 23.96], [0.0, 3.06, 25.46], [5.3, 0.0, 27.61], [2.65, 1.53, 27.11], [0.01, 3.05, 28.28], [2.64, 1.52, 41.17], [0.88, 4.58, 38.69], [2.65, 1.52, 36.1], [3.53, 0.05, 33.52], [2.65, 1.51, 30.28], [-0.01, 3.05, 41.17], [0.88, 1.52, 38.69], [-0.0, 3.05, 36.1], [0.92, 1.49, 33.53], [0.0, 3.04, 31.2], [2.64, 4.58, 41.17], [3.53, 3.05, 38.69], [2.65, 4.58, 36.1], [3.48, 3.03, 33.53], [2.65, 4.57, 31.05]], "relaxed_positions_A": [[0.01, 3.06, 6.83], [0.0, 0.0, 8.39], [2.65, 1.53, 8.23], [0.0, 3.06, 9.9], [2.65, 1.53, 11.42], [0.0, 0.0, 12.99], [0.0, 3.06, 12.99], [2.65, 1.53, 14.55], [0.0, 3.06, 16.13], [0.0, 0.0, 17.7], [2.65, 1.53, 17.7], [0.0, 3.06, 19.27], [2.65, 1.53, 20.85], [0.0, 0.0, 22.41], [0.0, 3.06, 22.41], [2.65, 1.53, 24.03], [-0.0, 3.06, 25.47], [5.29, -0.0, 27.69], [2.64, 1.53, 27.2], [-0.01, 3.06, 28.32], [2.64, 1.51, 41.23], [0.88, 4.57, 38.75], [2.65, 1.51, 36.16], [3.57, 0.07, 33.53], [2.64, 1.53, 30.31], [-0.01, 3.04, 41.23], [0.88, 1.51, 38.75], [-0.0, 3.04, 36.16], [0.95, 1.45, 33.52], [0.0, 3.05, 31.25], [2.64, 4.57, 41.23], [3.53, 3.04, 38.75], [2.65, 4.57, 36.16], [3.45, 3.03, 33.52], [2.65, 4.58, 31.08]], "largest_force_eV_per_A": 0.024}, "notes_on_the_results": {"warnings": ["The Fermi level has reached r²SCAN's own conduction band, whose carriers hold it back, so the barriers are less sure. The edges are read just behind the relaxed atoms.", "A negative barrier's size isn't reliable, since the edges were corrected after the charge had settled, and the k-mesh misses the band's extremum. It means that there is little or no barrier, and that the other is about the gap."]}, "run_times": ["structure search with the learned potential PET-MAD and D3 (35 atoms): 72 s on 16 vCPUs (Intel Xeon).", "r²SCAN+rVV10 potentials and edges of a bulk crystal in our DFT code (8 atoms): 9 s on 16 vCPUs (AMD EPYC).", "HSE06 band edges of a bulk crystal in our DFT code (8 atoms): 10 s on 16 vCPUs (AMD EPYC).", "r²SCAN+rVV10 relaxation of a slab in our DFT code, 3 runs (15 to 35 atoms): 25 to 96 s each on 16 vCPUs (AMD EPYC, Intel Xeon).", "r²SCAN+rVV10 single point of a slab in our DFT code, 3 runs (15 to 35 atoms): 29 to 132 s each on 16 vCPUs (AMD EPYC, Intel Xeon)."]}